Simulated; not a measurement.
{"property": "how strain changes a point defect's energies", "host": "zinc-blende BN", "formula": "BN", "defect": "a vacancy of B paired with a vacancy of N", "symbol": "v_B–v_N", "method": "Plane-wave PAW DFT in our DFT code, in a supercell of 256 sites with one k-point away from Γ, Gaussian smearing of 0.01 eV and no symmetry, at 0 K and without vibrations, dispersion or spin–orbit coupling. Each charge starts from its own lowest site, structure and spin, which a search of many sites, rebonded shapes and random moves had found in r²SCAN and HSE06, without strain and with an older build. Other low shapes or spins were tried again here, and any that came lower was taken. HSE06 relaxed the atoms to 0.005 eV/Å without strain, and to 0.01 at each strain of the series. DD-r²SCAN and r²SCAN each moved the atoms again, without strain. Each method has its own lattice and elastic constants, and its cutoff's middle is 510 eV in HSE06, 570 eV in DD-r²SCAN and 570 eV in r²SCAN. DD-r²SCAN is a dielectric-dependent global hybrid on r²SCAN, whose 22.4% of exact exchange is the inverse of r²SCAN's optical permittivity. G₀W₀ gives only the slope of the host's gap, on r²SCAN's orbitals and lattice and among 6×6×6 k-points. Each relaxed cell was searched for lower electronic states, with an open shell's net spin held. A strained one starts from the unstrained structure and magnetic order, so another form may come lower under strain. Dipoles come from the stress less the perfect supercell's, averaged over the defect's own symmetry. Charged formation energies have Kumagai and Oba's correction, with r²SCAN's static permittivity and its slope in the strain. Their dipoles take the band edge's own slope, in place of the program's estimated offset.", "known_error": "Against measurements, and as a share of their mean size, HSE06 missed the volumes of 12 dopants in Si, Ge, GaAs and diamond by 20% on average, the pressure shifts of 16 levels in Si, Ge, GaAs and InP by 19%, and the traceless dipoles of 6 defects in Si and diamond by 26%, with every clear sign right. Most of those levels' shifts are largely the band's own. No other host was checked, and so no oxide or nitride.", "definitions": "Strain and stress are positive in tension. The conventional cell's a lies along x and its b in the plane of x and y, and tensors are listed as xx, yy, zz, yz, xz and xy. The elastic dipole is minus the formation energy's slope in the strain, with the atoms' chemical potentials fixed. The relaxation volume is that energy's slope in the pressure, where 1 Å³ is 6.24 meV/GPa. It's the crystal's change of volume at a fixed number of sites. An atom's listed neighbours are only its nearest, and may leave out bonds that are over about a tenth longer. So these volumes and the series leave out the new site that a vacancy's atom may take elsewhere, which its formation volume and enthalpy would include. A charged defect's values depend on where its electrons go, and have the Fermi level tied to the valence band's top unless they name the conduction band. Where a strain splits either edge, dipoles and slopes take its mean, while the series takes the highest valence state and the lowest conduction one. Under biaxial strain the crystal is a film on the named plane with a free face, and under uniaxial stress a bar along the named direction with free sides, both by linear elasticity. Planes or directions that are alike in HSE06 are listed apart where another method tells them apart. They may be alike only by chance. Otherwise that method's state has less symmetry, or a slight distortion was averaged away in HSE06, and then which of them is singled out is arbitrary. Slopes are for the printed orientation under each equivalent plane or direction. The series takes at each sign the one that lowers the energy most, as if the defect could turn. Each charge is oriented and turned by itself, so the difference of two charges' printed slopes needn't be a level's.", "notes": ["By the search it can also take the charge +1 and +2, at which it wasn't strained.", "At a biaxial strain of -2% in HSE06, the charge -1 may have changed its form, as its spin moved."], "host_crystal": {"space_group": "F-43m", "a_b_c_Å": {"HSE06": [3.596, 3.596, 3.596], "DD-r²SCAN": [3.592, 3.592, 3.592], "r²SCAN": [3.61, 3.61, 3.61]}, "volume_per_atom_Å3": {"HSE06": 5.81, "DD-r²SCAN": 5.79, "r²SCAN": 5.88}, "bulk_modulus_GPa": {"HSE06": 404, "DD-r²SCAN": 411, "r²SCAN": 390}, "elastic_constants_in_HSE06_GPa": {"C11": 841, "C12": 186, "C44": 482}, "band_gap_eV": {"HSE06": 5.8, "DD-r²SCAN": 6.7, "r²SCAN": 5.0}, "gap_under_pressure_meV_per_GPa": {"HSE06": 3.3, "DD-r²SCAN": 3.8, "r²SCAN": 3.3, "G₀W₀": 5.0}, "dipole_to_add_per_unit_charge_for_the_conduction_band_in_HSE06_eV": [1.3, 1.3, 1.3, 0.0, 0.0, 0.0]}, "states": [{"charge": 0, "net_spin_μB": 0, "structure_in_HSE06": {"point_group_within_0.04_Å": "3m", "in_words": "A site of B, which in the perfect crystal has 4 neighbours at a mean 1.56 Å, is empty, with 3 N at 1.67 Å from its middle. A site of N, which in the perfect crystal has 4 neighbours at a mean 1.56 Å, is empty, with 3 B at 1.89 Å from its middle. The host's other largest moves are B by 0.34 Å, B by 0.34 Å and B by 0.34 Å.", "nearest_atoms_Å": ["N -1.40 -0.53 -1.40", "N 0.53 1.40 -1.40", "N -1.40 1.40 0.53", "B -0.66 -1.53 1.53", "B 1.53 0.66 1.53", "B 1.53 -1.53 -0.66"]}, "elastic_dipole_eV": {"HSE06": [9.6, 9.6, 9.6, 5.9, -5.9, 5.9], "DD-r²SCAN": [9.6, 9.6, 9.6, 6.1, -6.1, 6.1], "r²SCAN": [9.0, 9.0, 9.0, 6.0, -6.0, 6.0]}, "relaxation_volume_Å3": {"HSE06": 3.8, "DD-r²SCAN": 3.8, "r²SCAN": 3.7}, "slopes_of_the_formation_energy": {"meV_per_%_of_biaxial_strain": {"(0 0 1), (0 1 0), (1 0 0)": {"HSE06": -150, "DD-r²SCAN": -151, "r²SCAN": -143}}, "meV_per_%_of_strain_under_uniaxial_stress": {"[1 1 0], [1 0 -1], [0 1 1]": {"HSE06": -134, "DD-r²SCAN": -137, "r²SCAN": -132}, "[1 -1 0], [0 1 -1], [1 0 1]": {"HSE06": -17, "DD-r²SCAN": -16, "r²SCAN": -12}}}}, {"charge": -1, "net_spin_μB": 1, "structure_in_HSE06": {"point_group_within_0.04_Å": "m", "in_words": "A site of B, which in the perfect crystal has 4 neighbours at a mean 1.56 Å, is empty, with 3 N at 1.65 to 1.69 Å from its middle. A site of N, which in the perfect crystal has 4 neighbours at a mean 1.56 Å, is empty, with 3 B at 1.54 Å from its middle. The largest moments, in μB, are 0.55 on N.", "nearest_atoms_Å": ["B -0.41 -1.36 1.35", "B 1.36 0.41 1.35", "B 1.35 -1.36 -0.41", "N -1.42 -0.50 -1.39", "N 0.50 1.42 -1.39", "N -1.44 1.44 0.51"]}, "elastic_dipole_eV": {"HSE06": [-1.4, -1.4, -5.5, -3.9, 3.9, 0.8], "DD-r²SCAN": [-1.2, -1.2, -4.9, -3.7, 3.7, 1.0], "r²SCAN": [-1.1, -1.1, -5.4, -3.5, 3.5, 1.0]}, "relaxation_volume_Å3": {"HSE06": -1.1, "DD-r²SCAN": -1.0, "r²SCAN": -1.1}, "relaxation_volume_with_the_Fermi_level_at_the_conduction_band_Å3": {"HSE06": -1.6, "DD-r²SCAN": -1.6, "r²SCAN": -1.6}, "slopes_of_the_formation_energy": {"meV_per_%_of_biaxial_strain": {"(0 0 1)": {"HSE06": 4, "DD-r²SCAN": 2, "r²SCAN": 0}, "(0 1 0), (1 0 0)": {"HSE06": 63, "DD-r²SCAN": 56, "r²SCAN": 61}}, "meV_per_%_of_strain_under_uniaxial_stress": {"[1 1 0]": {"HSE06": -6, "DD-r²SCAN": -9, "r²SCAN": -10}, "[1 -1 0]": {"HSE06": 10, "DD-r²SCAN": 11, "r²SCAN": 10}, "[1 0 -1], [0 1 1]": {"HSE06": 70, "DD-r²SCAN": 65, "r²SCAN": 65}, "[0 1 -1], [1 0 1]": {"HSE06": -7, "DD-r²SCAN": -9, "r²SCAN": -4}}}}, {"charge": -2, "net_spin_μB": 0, "structure_in_HSE06": {"point_group_within_0.04_Å": "3m", "in_words": "A site of B, which in the perfect crystal has 4 neighbours at a mean 1.56 Å, is empty, with 3 N at 1.67 Å from its middle. A site of N, which in the perfect crystal has 4 neighbours at a mean 1.56 Å, is empty, with 3 B at 1.53 Å from its middle.", "nearest_atoms_Å": ["B -0.41 -1.35 1.35", "B 1.35 0.41 1.35", "B 1.35 -1.35 -0.41", "N -1.41 -0.52 -1.41", "N 0.52 1.41 -1.41", "N -1.41 1.41 0.52"]}, "elastic_dipole_eV": {"HSE06": [-0.6, -0.6, -0.6, -0.4, 0.4, -0.4], "DD-r²SCAN": [-0.4, -0.4, -0.4, -0.4, 0.4, -0.4], "r²SCAN": [-0.4, -0.4, -0.4, -0.1, 0.1, -0.1]}, "relaxation_volume_Å3": {"HSE06": -0.2, "DD-r²SCAN": -0.1, "r²SCAN": -0.2}, "relaxation_volume_with_the_Fermi_level_at_the_conduction_band_Å3": {"HSE06": -1.3, "DD-r²SCAN": -1.4, "r²SCAN": -1.2}, "slopes_of_the_formation_energy": {"meV_per_%_of_biaxial_strain": {"(0 0 1), (0 1 0), (1 0 0)": {"HSE06": 9, "DD-r²SCAN": 6, "r²SCAN": 6}}, "meV_per_%_of_strain_under_uniaxial_stress": {"[1 1 0], [1 0 -1], [0 1 1]": {"HSE06": 9, "DD-r²SCAN": 6, "r²SCAN": 5}, "[1 -1 0], [0 1 -1], [1 0 1]": {"HSE06": 0, "DD-r²SCAN": -1, "r²SCAN": 2}}}}], "levels": [{"transition": "(0/-1)", "above_the_valence_band_eV": {"HSE06": 2.24, "DD-r²SCAN": 2.66, "r²SCAN": 1.58}, "growth_of_its_distance_from_the_valence_band_meV_per_GPa": {"HSE06": -31, "DD-r²SCAN": -29, "r²SCAN": -30}, "growth_of_its_distance_from_the_conduction_band_meV_per_GPa": {"HSE06": 34, "DD-r²SCAN": 33, "r²SCAN": 33}}, {"transition": "(-1/-2)", "above_the_valence_band_eV": {"HSE06": 2.87, "DD-r²SCAN": 3.26, "r²SCAN": 2.37}, "growth_of_its_distance_from_the_valence_band_meV_per_GPa": {"HSE06": 5, "DD-r²SCAN": 5, "r²SCAN": 6}, "growth_of_its_distance_from_the_conduction_band_meV_per_GPa": {"HSE06": -2, "DD-r²SCAN": -1, "r²SCAN": -2}}], "agreement_of_the_methods": "Each of the defect's volumes and slopes has 3 methods. Of the 17 that aren't close to zero, they agree on every sign, and their range is a median 9% of the largest size. They agree on the order of the charges' volumes. With r²SCAN in VASP at 600 eV, on the same lattice, elastic constants and k-points, the relaxation volume of the charge 0 is 3.4 Å³ against 3.7, which differs by 6% of the host's volume per atom. Its dipole's components change by up to 0.9 eV and its principal values by 0.9, of at most 15.1.", "series_in_HSE06": {"hydrostatic_pressure": {"volume_change_%": [-1.5, 0.0, 1.5], "pressure_GPa": [6.24, 0.0, -5.89], "band_gap_eV": [5.824, 5.805, 5.784], "charge_0": {"change_in_formation_energy_meV": [137, 0, -151], "mean_distance_from_an_empty_site_of_B_to_its_neighbours_Å": [1.649, 1.666, 1.682], "mean_distance_from_an_empty_site_of_N_to_its_neighbours_Å": [1.876, 1.892, 1.908]}, "charge_-1": {"change_in_formation_energy_meV": [-52, 0, 32], "mean_distance_from_an_empty_site_of_B_to_its_neighbours_Å": [1.649, 1.667, 1.685], "mean_distance_from_an_empty_site_of_N_to_its_neighbours_Å": [1.522, 1.54, 1.557]}, "charge_-2": {"change_in_formation_energy_meV": [-20, 0, -1], "mean_distance_from_an_empty_site_of_B_to_its_neighbours_Å": [1.655, 1.672, 1.688], "mean_distance_from_an_empty_site_of_N_to_its_neighbours_Å": [1.515, 1.532, 1.55]}, "(0/-1)_above_the_valence_band_eV": [2.046, 2.235, 2.418], "(-1/-2)_above_the_valence_band_eV": [2.898, 2.866, 2.833]}, "biaxial_strain_on_(0 0 1)_unless_another_is_named": {"strain_%": [-2.0, -1.0, 0.0, 1.0, 2.0], "stress_GPa": [-20.32, -9.8, 0.0, 9.12, 17.6], "volume_change_per_unit_strain": 1.56, "band_gap_eV": [5.566, 5.687, 5.805, 5.522, 5.257], "rise_of_the_valence_top_beyond_its_mean_slope_meV": [110, 52, 0, 95, 186], "what_spin–orbit_coupling_would_add_to_that_rise_meV": [-1, -1, 0, -8, -7], "charge_0": {"change_in_formation_energy_meV": [179, 121, 0, -177, -404], "mean_distance_from_an_empty_site_of_B_to_its_neighbours_Å": [1.632, 1.649, 1.666, 1.683, 1.7], "mean_distance_from_an_empty_site_of_N_to_its_neighbours_Å": [1.857, 1.875, 1.892, 1.908, 1.924]}, "charge_-1": {"plane": ["(0 1 0)", "(0 1 0)", null, "(0 0 1)", "(0 0 1)"], "change_in_formation_energy_meV": [-392, -153, 0, -111, -256], "mean_distance_from_an_empty_site_of_B_to_its_neighbours_Å": [1.624, 1.645, 1.667, 1.684, 1.701], "mean_distance_from_an_empty_site_of_N_to_its_neighbours_Å": [1.503, 1.521, 1.54, 1.558, 1.576]}, "charge_-2": {"change_in_formation_energy_meV": [-338, -137, 0, -204, -442], "mean_distance_from_an_empty_site_of_B_to_its_neighbours_Å": [1.638, 1.655, 1.672, 1.689, 1.707], "mean_distance_from_an_empty_site_of_N_to_its_neighbours_Å": [1.496, 1.514, 1.532, 1.551, 1.569]}, "(0/-1)_above_the_valence_band_eV": [1.665, 1.962, 2.235, 2.301, 2.384], "(-1/-2)_above_the_valence_band_eV": [2.919, 2.882, 2.866, 2.773, 2.68]}, "uniaxial_stress_along_[1 1 0]_unless_another_is_named": {"strain_%": [-1.0, 0.0, 1.0], "stress_GPa": [-9.84, 0.0, 9.25], "volume_change_per_unit_strain": 0.79, "band_gap_eV": [5.718, 5.805, 5.655], "rise_of_the_valence_top_beyond_its_mean_slope_meV": [53, 0, 47], "what_spin–orbit_coupling_would_add_to_that_rise_meV": [-7, 0, -7], "charge_0": {"direction": ["[1 -1 0]", null, "[1 1 0]"], "change_in_formation_energy_meV": [4, 0, -149], "mean_distance_from_an_empty_site_of_B_to_its_neighbours_Å": [1.659, 1.666, 1.676], "mean_distance_from_an_empty_site_of_N_to_its_neighbours_Å": [1.886, 1.892, 1.903]}, "charge_-1": {"direction": ["[1 0 -1]", null, "[1 1 0]"], "change_in_formation_energy_meV": [-157, 0, -67], "mean_distance_from_an_empty_site_of_B_to_its_neighbours_Å": [1.651, 1.667, 1.677], "mean_distance_from_an_empty_site_of_N_to_its_neighbours_Å": [1.528, 1.54, 1.552]}, "charge_-2": {"direction": ["[1 1 0]", null, "[1 -1 0]"], "change_in_formation_energy_meV": [-133, 0, -103], "mean_distance_from_an_empty_site_of_B_to_its_neighbours_Å": [1.661, 1.672, 1.678], "mean_distance_from_an_empty_site_of_N_to_its_neighbours_Å": [1.52, 1.532, 1.539]}, "(0/-1)_above_the_valence_band_eV": [2.074, 2.235, 2.317], "(-1/-2)_above_the_valence_band_eV": [2.89, 2.866, 2.829]}}, "run_times": ["r²SCAN relaxation and search for lower states of the perfect supercell, in our DFT code (256 atoms): 100 s on 8 vCPUs (AMD EPYC).", "r²SCAN relaxation, in our DFT code, 6 runs (254 atoms): 66 to 180 s each on 8 vCPUs (AMD EPYC).", "HSE06 relaxation and search for lower states of the perfect supercell, in our DFT code (256 atoms): 29 s on one H200.", "HSE06 relaxation and search for lower states, in our DFT code, 3 runs (254 atoms): 28 to 38 s each on one H200.", "HSE06 relaxations and searches for lower states under strain of the perfect supercell, in our DFT code (256 atoms): 44 s on one H100.", "HSE06 relaxations and searches for lower states under strain of the perfect supercell, in our DFT code, 5 runs (256 atoms): 42 to 103 s each on one H200.", "HSE06 relaxations and searches for lower states under strain, in our DFT code, 3 runs (254 atoms): 158 to 187 s each on one H200.", "DD-r²SCAN relaxation and search for lower states of the perfect supercell, in our DFT code (256 atoms): 29 s on one H200.", "DD-r²SCAN relaxation and search for lower states, in our DFT code, 3 runs (254 atoms): 33 to 44 s each on one H200.", "r²SCAN relaxation and search for lower states, in our DFT code, 3 runs (254 atoms): 132 to 214 s each on 8 vCPUs (AMD EPYC)."]}